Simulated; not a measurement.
{"formula": "Cm2AuP2O", "space_group": "C2/m", "property": "orbital make-up of the electronic states", "method": {"name": "r²SCAN, with Löwdin's projections of the states", "program": "our DFT code", "known_error": "In our tests on 61 crystals, our DFT code and VASP agreed within 0.05 eV on a centre and 1 point on a share nine times in ten, but another choice of orbitals often changes a share by 10 to 60% of itself, and typically moves a centre by 0.1 eV, or by 0.3 for an early metal's d and 0.7 for a metal's p."}, "notes": ["Our DFT code projects the states on free atoms' orbitals, made orthogonal by Löwdin's method, and our own script averages over energy, so counts and shares are approximate.", "A shell's centre is the mean energy of the middle 80% of its filled states, over all its element's atoms, and its marks are the means around their 10% and 90% points. Its count includes its share of the bonds, so a formally empty shell has one too.", "What a shell has below the lowest energy that is counted, as in the 2s bands of N, O and F, is left out, so its count can be short.", "Energies are from the Fermi level, and states are counted down to −12 eV. A shell may have gaps between its marks, so its centre is a mean and needn't be a level. Weight in a distant band can pull a mark far out, and the centre too.", "In reality the 5f states of Cm are much changed by spin–orbit coupling and by correlation, which are left out, so their figures are only a rough guide.", "Densities of states are of both spins, and are converged to about 5%, except beside narrow peaks and in dips. Those at the Fermi level are averaged over about 0.1 eV, so beside a steep edge they take in its tail.", "The rest of the states lies in shells that aren't named, such as most elements' outer s, or in no orbital, as between the atoms. Most metals' empty p shells aren't projected on, so their neighbours' counts and shares take in part of that weight.", "The d shell of Cm is wide enough to take in part of the neighbours' states, so its weight in the filled states and at the Fermi level can be too high.", "These states are calculated without spin–orbit coupling, which would split Au 5d.", "The remaining notes are on the crystal's structure and ground state.", "Nearly all the compounds of Cm from which the hull is built are copies of like elements' compounds, so a missing competing phase is likelier than usual.", "r²SCAN can choose the wrong magnetic order in a metal."], "caution": "The crystal's structure or ground state is in some doubt; see the notes after the results.", "values": {"filled_shells": {"Cm 6d": {"electrons_per_atom": 1.8, "centre_eV": -4.32, "lower_mark_eV": -8.8, "upper_mark_eV": -1.5}, "Cm 5f": {"electrons_per_atom": 7.1, "centre_eV": -3.69, "lower_mark_eV": -4.4, "upper_mark_eV": -3.1}, "Au 5d": {"electrons_per_atom": 9.5, "centre_eV": -5.8, "lower_mark_eV": -7.1, "upper_mark_eV": -3.7}, "P 3p": {"electrons_per_atom": 3.7, "centre_eV": -3.72, "lower_mark_eV": -6.8, "upper_mark_eV": -1.4}, "O 2p": {"electrons_per_atom": 4.8, "centre_eV": -5.03, "lower_mark_eV": -6.2, "upper_mark_eV": -3.1}}, "states_at_the_fermi_level_per_eV_per_atom": 0.033, "mean_states_per_eV_per_atom_in_ranges_from_the_fermi_level": {"−1.5 to 0 eV": 0.2, "−0.3 to 0 eV": 0.025, "0 to 0.3 eV": 0.12, "0 to 1.5 eV": 0.81}, "shares_at_the_fermi_level_percent": {"Cm 6d": 45, "P 3p": 21, "Cm 5f": 11, "Au 5d": 5, "O 2p": 1, "the rest": 17}, "states_at_the_fermi_level_per_eV_per_atom_of_its_element": {"Cm 6d": 0.045, "Cm 5f": 0.011, "Au 5d": 0.01, "P 3p": 0.021, "O 2p": 0.002}}, "structure": {"cell": {"a": 15.045, "b": 4.185, "c": 9.783, "beta": 130.38}, "sites": [["Cm", "4i", 0.1312, 0, 0.4501], ["Cm", "4i", 0.1763, 0, 0.12], ["Au", "4i", 0.4152, 0, 0.2028], ["P", "4i", 0.1486, 0, 0.7648], ["P", "4i", 0.4478, 0, 0.853], ["O", "4i", 0.2788, 0, 0.4277]], "relaxed_in": "r²SCAN", "starting_structure": "a guess, made by putting other elements into another crystal's structure, with its cell estimated from like compounds, by learned potentials and a fit to DFT's volumes"}, "ground_state": {"method": "r²SCAN", "program": "our DFT code", "energy_above_hull_meV_per_atom": 6, "magnetic_order": "antiferromagnetic", "kind_of_order_is_decided_in_this_method": false}, "notes_on_the_results": {"notes": ["Within 1.5 eV of the Fermi level the density of states, per eV and atom and averaged over about 0.1 eV, is highest (3.42) at the upper end of that range. Within 1.5 eV of the Fermi level it is lowest (0.022) at −0.10 eV.", "The remaining notes are on the crystal's structure and ground state.", "The magnetic order is undecided, since the lowest states are too close to rank with confidence.", "The ground state's bands, in r²SCAN, touch or overlap only slightly, and that functional can close a real gap."]}, "run_times": {"this_property": ["Our DFT code, r²SCAN single point with density of states (24 atoms, 243 k-points, 1,280-point k-mesh for the density of states, spin-polarised): 9.8 min on 16 vCPUs (Intel Xeon)."]}}